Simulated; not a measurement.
{"material": "P6₂22 CrSi₂(10-10) on I-42d ZnSnSb₂(110)", "family": "junctions of semiconductors and insulators", "design": {"substrate": "ZnSnSb2", "film": "CrSi2", "fit": 1}, "method": "One abrupt interface between two stoichiometric slabs in vacuum, at 0 K, with the film strained to the substrate. Indices are on the axes of each space group's standard setting. Each crystal was relaxed beforehand in r²SCAN+rVV10 in VASP. The learned potential PET-MAD ranked its faces and endings, and with D3 chose the arrangement, and but for magnetic metals and some other magnets set the film's thinning and inner displacements and each slab's far face, which DFT holds as they are. r²SCAN+rVV10 in our DFT code (PAW, 480 eV, dipole correction) relaxed up to 6 Å on each side of the interface, and the same atoms of each slab alone, for up to three pairs of endings. The values are those of the pair with the highest work of separation less the cost of its two cuts, which is the potential's less what the bare slabs gain in DFT. Band edges are those of the unstrained bulk crystals in HSE06, plus any spin–orbit shift from r²SCAN in VASP, lined up by the atoms' potentials in each slab's middle, and followed to the interface along any field there.", "check_against_measurements": {"summary": "The valence offsets were compared with published measurements on 103 pairs, whatever face was measured, and the conduction offsets on 40, many of them derived from measured gaps. They were 0.91 and 0.93 eV off (root mean square). Half of the valence offsets were within 0.38 eV, but 19 missed by over 1 eV, and the worst by 3.9 eV. Sorted afterwards, those with a face that is said to be made neutral by a partly filled plane, or with a warning of a field, did no better than predicting no change, and those with a gap of over 6 eV were about 1.2 eV off. The work and the dipole are unchecked. About a fifth of the library was added after this comparison: most of its magnets, ordered alloys and semimetals, every crystal of over 24 atoms, and those with Pr, Nd or a noble gas.", "properties": {"valence offset": {"bar": "missed, with a mean error in a change of 0.92 eV, against a bar of 0.35 and 1.76 for predicting no change", "least_change_taken_as_resolved": "0.95 eV"}, "conduction offset": {"bar": "missed, with a mean error in a change of 0.70 eV, against a bar of 0.35 and 1.42 for predicting no change", "least_change_taken_as_resolved": "0.95 eV"}}}, "known_limit": "Our DFT code often warns that a k-mesh, which is shifted off Γ, lacks the crystal's symmetry. For 107 bulk crystals with that warning, the HSE06 gaps were within 0.1 eV of VASP's. Its effect on the slabs is untested.", "warnings": ["Nothing tests how far the two crystals would react in time, or whether this interface could be grown. Other faces, endings or oxygen contents can give very different values."], "caution": "Some of these results are doubtful; see the notes after them.", "substrate": {"formula": "ZnSnSb2", "space_group": "I-42d", "lattice_lengths_A": [6.287, 6.287, 12.616], "face": "(110)", "cells_in_the_ending": 1, "outer_planes_before_relaxing": "ZnSnSb₂, ZnSnSb₂ at 2.3 Å", "on_the_relaxed_bare_face": "each element's outermost atom lies at a depth of 0.0 Å for Sb, 0.8 Å for Sn and 0.8 Å for Zn", "hse06_gap_eV": 0.36, "r2scan_rvv10_gap_without_spin_orbit_coupling_eV": 0.23, "spin_orbit_coupling_included": true, "bare_ionisation_energy_eV": 4.61, "bare_electron_affinity_eV": 4.25}, "film": {"formula": "CrSi2", "space_group": "P6_222", "lattice_lengths_A": [4.361, 4.361, 6.31], "face": "(10-10)", "cells_in_the_ending": 1, "outer_planes_before_relaxing": "Cr, Si at 0.6 Å, Si₂ at 1.3 Å, Cr at 1.9 Å (the cut goes through a plane of Cr₂, and leaves it partly filled, with Cr)", "on_the_relaxed_bare_face": "each element's outermost atom lies at a depth of 0.0 Å for Cr and 0.4 Å for Si", "note": "The lattice lengths are the unstrained crystal's, and the bare levels the strained film's.", "hse06_gap_eV": 1.38, "r2scan_rvv10_gap_without_spin_orbit_coupling_eV": 0.57, "spin_orbit_coupling_included": false, "bare_ionisation_energy_eV": 4.08, "bare_electron_affinity_eV": 2.7}, "fit": "2 cells of CrSi₂(10-10) on 1 of ZnSnSb₂(110), with [1-21-3] along [1-11], in 56.1 Å² and 148 atoms; the film is strained by +1.9% and +0.0% in the plane and −0.1% along its normal", "values": {"valence_offset_eV": -0.21, "conduction_offset_eV": 0.81, "work_of_separation_J_per_m2": 1.94, "shortest_distance_across_A": 2.53, "interface_dipole_eV": -0.74, "alignment": "straddling (type I), with the lower conduction edge in ZnSnSb₂ and the higher valence edge in ZnSnSb₂"}, "standard_errors": {}, "definitions": {"valence_offset_eV": "The film's valence edge less the substrate's.", "conduction_offset_eV": "The film's conduction edge less the substrate's.", "work_of_separation_J_per_m2": "The energy to part the interface into two relaxed slabs, with the film still strained.", "shortest_distance_across_A": "The shortest distance between an atom of the substrate and one of the film.", "interface_dipole_eV": "How far joining raises the film's levels against the substrate's, from where a common vacuum level puts them."}, "search": ["the learned potential PET-MAD, with D3's dispersion, relaxed 32 placings, and has a work of separation of 1.89 J/m² for this one", "ZnSnSb₂ ends, before relaxing and in one cell of its face, in ZnSnSb₂, ZnSnSb₂ at 2.3 Å", "CrSi₂ ends, before relaxing and in one cell of its face, in Cr, Si at 0.6 Å, Si₂ at 1.3 Å, Cr at 1.9 Å (the cut goes through a plane of Cr₂, and leaves it partly filled, with Cr)", "CrSi₂ is chiral, and the search may have laid it in either hand"], "other_endings": [], "bonding": "shortest distance across 2.53 Å (Cr–Zn, the film's atom first); contacts within 1.17 times their covalent radii and 0.7 Å of both atoms' shortest: Cr–Zn 1.8 per nm² at 2.53 Å, Cr–Sb 7.1 per nm² at 2.69–2.97 Å, Si–Sn 3.6 per nm² at 2.72–2.83 Å, Si–Sb 3.6 per nm² at 2.73–2.78 Å, Cr–Sn 1.8 per nm² at 2.76 Å", "structure": {"cell_A": [[7.717, 0.0, 0.0], [-2.595, 7.268, 0.0], [0.0, 0.0, 57.6]], "symbols": "Sb Zn Sn Sb Sb Zn Sn Sb Sb Zn Sn Sb Sb Zn Sn Sb Sb Zn Sn Sb Sb Zn Sn Sb Sb Zn Sn Sb Sb Zn Sn Sb Sb Zn Sn Sb Sb Zn Sn Sb Cr Si Si Si Cr Si Si Si Cr Cr Si Si Si Cr Si Si Si Cr Cr Si Si Si Cr Si Si Si Cr Cr Si Si Si Cr Si Si Si Cr Cr Si Si Si Cr Si Si Si Cr Cr Si Si Si Cr Si Si Si Cr Cr Si Si Si Cr Si Si Si Cr Cr Si Si Si Cr Si Si Si Cr Cr Si Si Si Cr Si Si Si Cr Cr Si Si Si Cr Si Si Si Cr Cr Si Si Si Cr Si Si Si Cr Cr Si Si Si Cr Si Si Si Cr", "substrate_atoms": 40, "positions_from_the_learned_potential_A": [[3.66, 2.76, 6.7], [3.43, 0.21, 7.47], [6.1, 3.93, 7.46], [-1.46, 6.55, 6.66], [2.65, 6.46, 9.05], [-2.51, 7.2, 9.01], [2.55, 3.64, 9.15], [-0.06, 2.57, 9.31], [-1.38, 6.27, 11.24], [-1.3, 3.63, 11.38], [3.86, 0.0, 11.38], [3.92, 2.82, 11.5], [0.06, 2.82, 13.48], [2.56, 3.63, 13.6], [0.0, 0.0, 13.6], [2.48, 6.26, 13.72], [3.78, 2.63, 15.71], [1.26, 7.27, 15.82], [-1.3, 3.63, 15.82], [-1.24, 6.46, 15.94], [2.62, 6.46, 17.93], [0.0, 0.0, 18.05], [2.56, 3.63, 18.05], [-0.08, 2.63, 18.17], [-1.37, 6.26, 20.15], [-1.3, 3.63, 20.27], [3.86, 0.0, 20.27], [3.92, 2.82, 20.39], [0.06, 2.8, 22.34], [2.53, 3.63, 22.47], [-2.58, 7.25, 22.51], [2.5, 6.25, 22.6], [3.73, 2.62, 24.56], [3.85, 0.01, 24.64], [6.39, 3.53, 24.67], [-1.19, 6.35, 24.85], [2.43, 6.56, 26.88], [-2.46, 7.12, 26.96], [3.32, 3.82, 27.09], [0.03, 2.6, 27.0], [4.05, 5.12, 50.94], [-1.38, 4.8, 50.54], [-0.38, 2.57, 50.0], [-2.38, 6.97, 50.0], [5.1, 2.97, 49.18], [4.01, 5.17, 48.64], [1.01, 4.48, 48.59], [-1.35, 4.82, 48.02], [-2.42, 6.95, 47.32], [-0.26, 2.7, 47.31], [5.09, 3.0, 46.73], [1.02, 4.53, 46.08], [4.02, 5.12, 46.1], [-1.34, 4.83, 45.45], [-2.42, 6.96, 44.83], [-0.26, 2.7, 44.83], [5.1, 3.01, 44.19], [4.02, 5.13, 43.57], [1.02, 4.52, 43.57], [-1.34, 4.83, 42.94], [-0.26, 2.72, 42.3], [-2.42, 6.94, 42.3], [5.1, 3.01, 41.68], [4.02, 5.14, 41.06], [1.02, 4.51, 41.06], [-1.34, 4.83, 40.42], [-2.42, 6.95, 39.79], [-0.26, 2.71, 39.79], [5.1, 3.01, 39.17], [1.02, 4.53, 38.53], [4.02, 5.12, 38.53], [-1.34, 4.83, 37.91], [-2.42, 6.96, 37.29], [-0.26, 2.7, 37.28], [5.1, 3.01, 36.64], [4.02, 5.13, 36.02], [1.02, 4.52, 36.02], [-1.34, 4.83, 35.39], [-0.26, 2.72, 34.75], [-2.42, 6.94, 34.76], [5.1, 3.01, 34.16], [4.02, 5.13, 33.51], [1.01, 4.52, 33.51], [-1.34, 4.82, 32.86], [-2.42, 6.95, 32.29], [-0.26, 2.71, 32.28], [5.09, 3.0, 31.54], [1.07, 4.56, 30.95], [3.99, 5.13, 30.99], [-1.37, 4.83, 30.41], [5.26, 6.78, 29.58], [-0.28, 2.79, 29.68], [-0.05, 6.54, 29.01], [1.11, 4.49, 28.56], [1.49, 1.49, 50.94], [3.78, 1.16, 50.54], [2.18, 6.2, 50.0], [2.77, 3.34, 50.0], [-0.05, 6.6, 49.18], [1.45, 1.54, 48.64], [6.17, 0.85, 48.59], [3.81, 1.19, 48.02], [2.74, 3.32, 47.32], [2.3, 6.34, 47.31], [-0.06, 6.64, 46.73], [6.18, 0.9, 46.08], [1.46, 1.49, 46.1], [3.82, 1.19, 45.45], [2.74, 3.32, 44.83], [2.3, 6.33, 44.83], [-0.06, 6.64, 44.19], [1.46, 1.5, 43.57], [6.18, 0.89, 43.57], [3.82, 1.19, 42.94], [2.3, 6.35, 42.3], [2.74, 3.3, 42.3], [-0.06, 6.64, 41.68], [1.46, 1.5, 41.06], [6.18, 0.88, 41.06], [3.82, 1.19, 40.42], [2.74, 3.32, 39.79], [2.3, 6.34, 39.79], [-0.06, 6.64, 39.17], [6.17, 0.9, 38.53], [1.46, 1.48, 38.53], [3.82, 1.19, 37.91], [2.74, 3.32, 37.29], [2.3, 6.33, 37.28], [-0.06, 6.64, 36.64], [1.46, 1.5, 36.02], [6.18, 0.89, 36.02], [3.82, 1.19, 35.39], [2.3, 6.35, 34.75], [2.74, 3.3, 34.76], [-0.05, 6.64, 34.16], [1.47, 1.5, 33.52], [6.17, 0.89, 33.51], [3.82, 1.19, 32.85], [2.73, 3.32, 32.29], [2.31, 6.34, 32.28], [-0.06, 6.64, 31.57], [6.23, 0.88, 30.95], [1.38, 1.43, 31.01], [3.78, 1.18, 30.4], [2.62, 3.12, 29.73], [2.32, 6.4, 29.64], [5.09, 2.93, 28.94], [6.27, 0.89, 28.59]], "relaxed_positions_A": [[3.66, 2.76, 6.7], [3.43, 0.21, 7.47], [6.1, 3.93, 7.46], [-1.46, 6.55, 6.66], [2.65, 6.46, 9.05], [-2.51, 7.2, 9.01], [2.55, 3.64, 9.15], [-0.06, 2.57, 9.31], [-1.38, 6.27, 11.24], [-1.3, 3.63, 11.38], [3.86, 0.0, 11.38], [3.92, 2.82, 11.5], [0.06, 2.82, 13.48], [2.56, 3.63, 13.6], [0.0, 0.0, 13.6], [2.48, 6.26, 13.72], [3.78, 2.63, 15.71], [1.26, 7.27, 15.82], [-1.3, 3.63, 15.82], [-1.24, 6.46, 15.94], [2.62, 6.46, 17.93], [0.0, 0.0, 18.05], [2.56, 3.63, 18.05], [-0.08, 2.63, 18.17], [-1.37, 6.26, 20.15], [-1.3, 3.63, 20.27], [3.86, 0.0, 20.27], [3.92, 2.82, 20.39], [0.06, 2.78, 22.33], [2.53, 3.64, 22.46], [-2.56, 7.23, 22.53], [2.5, 6.26, 22.59], [3.7, 2.6, 24.56], [3.84, -0.01, 24.63], [6.37, 3.5, 24.64], [-1.21, 6.33, 24.86], [2.43, 6.52, 26.87], [-2.51, 7.14, 26.95], [3.29, 3.79, 27.09], [0.01, 2.61, 26.96], [4.07, 5.13, 50.95], [-1.36, 4.81, 50.55], [-0.37, 2.58, 50.01], [-2.37, 6.98, 50.02], [5.12, 2.98, 49.2], [4.02, 5.19, 48.66], [1.03, 4.5, 48.6], [-1.33, 4.84, 48.03], [-2.41, 6.97, 47.33], [-0.25, 2.72, 47.32], [5.11, 3.02, 46.75], [1.03, 4.55, 46.09], [4.04, 5.13, 46.11], [-1.33, 4.84, 45.47], [-2.4, 6.97, 44.85], [-0.25, 2.71, 44.85], [5.11, 3.02, 44.21], [4.03, 5.15, 43.58], [1.04, 4.54, 43.58], [-1.32, 4.84, 42.96], [-0.25, 2.73, 42.32], [-2.4, 6.95, 42.32], [5.11, 3.02, 41.7], [4.03, 5.15, 41.08], [1.03, 4.53, 41.08], [-1.32, 4.84, 40.43], [-2.41, 6.96, 39.81], [-0.24, 2.72, 39.81], [5.11, 3.02, 39.19], [1.03, 4.55, 38.55], [4.03, 5.13, 38.55], [-1.33, 4.84, 37.92], [-2.4, 6.97, 37.3], [-0.25, 2.71, 37.3], [5.11, 3.02, 36.66], [4.03, 5.15, 36.03], [1.04, 4.54, 36.03], [-1.32, 4.84, 35.41], [-0.25, 2.73, 34.77], [-2.4, 6.95, 34.77], [5.11, 3.02, 34.16], [4.04, 5.14, 33.53], [1.02, 4.54, 33.53], [-1.33, 4.84, 32.87], [-2.41, 6.97, 32.28], [-0.24, 2.72, 32.27], [5.1, 3.02, 31.58], [1.03, 4.56, 30.99], [4.0, 5.14, 31.02], [-1.37, 4.83, 30.44], [5.25, 6.86, 29.66], [-0.3, 2.78, 29.67], [-0.06, 6.51, 29.05], [1.1, 4.5, 28.6], [1.5, 1.5, 50.95], [3.79, 1.18, 50.55], [2.19, 6.22, 50.01], [2.79, 3.35, 50.02], [-0.04, 6.62, 49.2], [1.46, 1.56, 48.66], [6.18, 0.86, 48.6], [3.82, 1.2, 48.03], [2.75, 3.33, 47.33], [2.32, 6.35, 47.32], [-0.05, 6.65, 46.75], [6.19, 0.91, 46.09], [1.47, 1.5, 46.11], [3.83, 1.21, 45.47], [2.75, 3.34, 44.85], [2.31, 6.34, 44.85], [-0.04, 6.66, 44.21], [1.47, 1.51, 43.58], [6.19, 0.9, 43.58], [3.83, 1.21, 42.96], [2.31, 6.37, 42.32], [2.75, 3.32, 42.32], [-0.04, 6.66, 41.7], [1.47, 1.52, 41.08], [6.19, 0.89, 41.08], [3.83, 1.21, 40.43], [2.75, 3.33, 39.81], [2.32, 6.35, 39.81], [-0.04, 6.66, 39.19], [6.19, 0.91, 38.55], [1.47, 1.5, 38.55], [3.83, 1.21, 37.92], [2.75, 3.34, 37.3], [2.31, 6.34, 37.3], [-0.04, 6.66, 36.66], [1.47, 1.51, 36.03], [6.19, 0.9, 36.03], [3.83, 1.21, 35.41], [2.31, 6.37, 34.77], [2.75, 3.32, 34.77], [-0.04, 6.66, 34.16], [1.48, 1.51, 33.53], [6.18, 0.91, 33.53], [3.83, 1.21, 32.88], [2.75, 3.34, 32.3], [2.32, 6.36, 32.27], [-0.05, 6.66, 31.59], [6.22, 0.92, 30.98], [1.42, 1.47, 31.03], [3.79, 1.2, 30.42], [2.65, 3.22, 29.79], [2.31, 6.4, 29.65], [5.07, 2.95, 28.97], [6.21, 0.91, 28.63]], "largest_force_eV_per_A": 0.035}, "notes_on_the_results": {"warnings": ["r²SCAN all but closes ZnSnSb₂'s gap, so its edges are less sure.", "Alone, the slab of CrSi₂ has states deep in its gap, as a face that isn't fully reconstructed does. Its bare levels, the dipole and the work may therefore be far from a real surface's, and so may the line-up where the crystals hardly bond."]}, "run_times": ["structure search with the learned potential PET-MAD and D3 (148 atoms): 295 s on 16 vCPUs (AMD EPYC).", "r²SCAN+rVV10 potentials and edges of a bulk crystal in our DFT code, 2 runs (8 to 9 atoms): 7 to 10 s each on 16 vCPUs (AMD EPYC).", "HSE06 band edges of a bulk crystal in our DFT code, 2 runs (8 to 9 atoms): 22 to 34 s each on 16 vCPUs (Intel Xeon).", "r²SCAN+rVV10 relaxation of a slab in our DFT code, 3 runs (40 to 148 atoms): 82 to 456 s each on 16 vCPUs (Intel Xeon).", "r²SCAN+rVV10 single point of a slab in our DFT code, 3 runs (40 to 148 atoms): 58 to 565 s each on 16 vCPUs (Intel Xeon)."]}